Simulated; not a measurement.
{"formula": "RbSbO(OH)4", "space_group": "P-1", "property": "effective masses", "method": {"name": "r²SCAN without spin–orbit coupling or phonons, as the bare bands' conductivity masses, averaged over each edge's carriers at 300 K", "program": "The DFT code and BoltzTraP2 26.3.1", "known_error": "We have no test on bands as narrow as its holes', whose masses depend strongly on the functional, and whose real carriers often hop as small polarons, while in our tests the electrons' masses of 12 semiconductors were 8% off HSE06's."}, "notes": ["A carrier's mass is the harmonic mean over directions.", "The distance to the next band is the least at one k-point, among the states within 0.1 eV of the edge.", "Coordinates of k are in the reciprocal axes of the conventional cell.", "The remaining notes are on the crystal's structure and ground state.", "The gap in r²SCAN is typically 20 to 30% too narrow, by our tests."], "caution": "Some of these results are doubtful; see the notes after them.", "structure": {"cell": {"a": 6.266, "b": 6.4, "c": 7.376, "alpha": 93.31, "beta": 108.87, "gamma": 112.21}, "sites": [["Rb", "2i", 0.1762, 0.0269, 0.2841], ["Sb", "2i", 0.4651, 0.6447, 0.1489], ["O", "2i", 0.2217, 0.5769, 0.2788], ["O", "2i", 0.2431, 0.7418, 0.9459], ["O", "2i", 0.3053, 0.3227, 0.993], ["O", "2i", 0.3211, 0.4416, 0.6258], ["O", "2i", 0.3498, 0.034, 0.7058], ["H", "2i", 0.0759, 0.6171, 0.8761], ["H", "2i", 0.2425, 0.5178, 0.6812], ["H", "2i", 0.278, 0.5309, 0.4045], ["H", "2i", 0.3252, 0.9295, 0.7978]], "relaxed_in": "r²SCAN", "starting_structure": "a guess, made by putting other elements into another crystal's structure, and relaxing or resizing it with learned potentials"}, "values": {"electron_mass_mₑ": 0.5, "electron_masses_by_direction_mₑ": {"at 11° from c": 0.46, "at 8° from [1−10]": 0.49, "at 23° from the normal to the bc plane": 0.55}, "electron_density_of_states_mass_mₑ": 0.49, "effective_density_of_conduction_states_at_300_K_per_cm3": 8.6e+18, "conduction_bottom_at": "Γ", "distance_to_the_next_conduction_band_eV": 2.2, "hole_mass_mₑ": 21, "hole_masses_by_direction_mₑ": {"at 26° from [1−11]": 14, "at 14° from the normal to the ac plane": 23, "at 18° from c": 33}, "hole_density_of_states_mass_mₑ": 22, "effective_density_of_valence_states_at_300_K_per_cm3": 2.5e+21, "valence_top_at": "near k = (0.17, 0.01, −0.14)", "distance_to_the_next_valence_band_eV": 0.0}, "ground_state": {"method": "r²SCAN", "program": "dft", "energy_above_hull_meV_per_atom": 0, "magnetic_order": "none"}, "notes_on_the_results": {"notes": ["HSE06 puts the valence top at zone-boundary point k = (0, 0.5, 0), so the holes' masses may differ from these."]}, "run_times": {"this_property": ["r²SCAN single point with band energies, 5 runs (22 atoms, 48 k-points): from 6 s (bands at 123 k-points) to 21 s (bands at 320 k-points) on 16 vCPUs, summing to 57 s.", "r²SCAN single point with band energies (22 atoms, 48 k-points, bands at 1 k-point): 15 s on 4 vCPUs (Intel Xeon).", "BoltzTraP2, band interpolation and Boltzmann transport (22 atoms, 6 bands, 634 irreducible k-points): 8 s on 4 vCPUs (Intel Xeon).", "Together these used 17 vCPU-minutes."]}}